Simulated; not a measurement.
{"series": "Adsorption of HCl on fluorinated crystalline oxides, beyond DFT", "what_changes": "the oxide", "about": "These values are gathered from the members' own records, and the series may have further members that aren't given here. A pair of members is compared in the methods that have both. The methods disagree on it if two put it in opposite orders, each by more than any stated margin, and it's otherwise too close to tell if one is within that margin. Signs are counted likewise. A percentage is null where the mean size is within the margin. Agreement between methods doesn't show that they're right.", "quantities": [{"quantity": "adsorption energy, in eV", "methods_and_checks": ["Plane-wave PAW DFT, with one adsorbate in a periodic slab's cell. A learned potential proposed the poses, r²SCAN+rVV10 relaxed the best, and the other functionals took its lowest structure, which they relaxed again on metals and left as it was elsewhere, so another form may be lower in them. Each value is for the lowest structure found in which the adsorbate stays whole, counted from the clean slab and the free adsorbate, and is negative for binding. A member that reacted in every start, or in effect in its lowest structure, is missing. Reactions weren't searched for and no barrier was calculated, so a member with no remark on a lower product may be only metastable too. Members can also differ in their cell, as each one's coverage shows, and unlike surfaces in their slab's thickness and in how fully they're ended. The methods beyond DFT are single points on r²SCAN+rVV10's structures. The RPA takes the whole slab and PBEsol's orbitals, and rSE adds renormalised single excitations. A CCSD(T)-corrected value is RPA+rSE's on the slab, or failing that r²SCAN+rVV10's, plus CCSD(T)'s difference from it on a capped cluster."], "members": [{"member": "fluorinated α-Al₂O₃(0001), with 15.3 bridging F per nm²", "note": "0.7 per nm²; no bond to the surface; in r²SCAN+rVV10 its class is unchecked against measurements; in RPA+rSE its class is unchecked against measurements", "RPA+rSE": -0.13, "RPA": -0.09, "r²SCAN+rVV10": -0.15, "rev-vdW-DF2": -0.13, "RPBE-D3": -0.17, "HSE06-D3": -0.18, "ωB97M-V": -0.15}, {"member": "α-cristobalite SiO₂(101) with 4.9 F per nm²", "note": "0.6 per nm²; no bond to the surface; in r²SCAN+rVV10 its class is unchecked against measurements; in CCSD(T) its class is unchecked against measurements", "CCSD(T)-corrected": -0.19, "RPA+rSE": -0.2, "RPA": -0.15, "r²SCAN+rVV10": -0.23, "rev-vdW-DF2": -0.19, "RPBE-D3": -0.2, "HSE06-D3": -0.22, "ωB97M-V": -0.22}, {"member": "fluorinated anatase TiO₂(101), with 5.2 terminal F and 5.2 bridging F per nm²", "note": "0.9 per nm²; hydrogen-bonded; in r²SCAN+rVV10 its class is unchecked against measurements; in RPA+rSE its class is unchecked against measurements", "RPA+rSE": -0.22, "RPA": -0.15, "r²SCAN+rVV10": -0.21, "rev-vdW-DF2": -0.17, "RPBE-D3": -0.19, "HSE06-D3": -0.24, "ωB97M-V": -0.2}, {"member": "fluorinated wurtzite ZnO(10-10), with 11.9 F per nm²", "note": "0.7 per nm²; hydrogen-bonded; counted from a metastable form of the clean slab; the search also met a lower product of a reaction, at -1.73 eV in r²SCAN+rVV10; in r²SCAN+rVV10 its class is unchecked against measurements; in RPA+rSE its class is unchecked against measurements; a value beyond DFT has a doubt", "RPA+rSE": -0.38, "RPA": -0.2, "r²SCAN+rVV10": -0.46, "rev-vdW-DF2": -0.3, "RPBE-D3": -0.24, "HSE06-D3": -0.35, "ωB97M-V": -0.38}, {"member": "fluorinated β-Ga₂O₃(010), with 2.9 terminal F and 8.7 bridging F per nm²", "note": "0.7 per nm²; Cl bonded to the surface's Ga at 2.32 Å, hydrogen-bonded, with 1 Cl–H bond much stretched; counted from a metastable form of the clean slab; in r²SCAN+rVV10 its class is unchecked against measurements; its own record has a doubt; in RPA+rSE its class is unchecked against measurements", "RPA+rSE": -0.79, "RPA": -0.72, "r²SCAN+rVV10": -1.05, "rev-vdW-DF2": -0.88, "RPBE-D3": -0.67, "HSE06-D3": -0.96, "ωB97M-V": -0.87}, {"member": "fluorinated bixbyite Y₂O₃(111), with 3.1 bridging F per nm²", "note": "0.5 per nm²; Cl partly bonded to the surface's Y at 3.35 Å; the search also met a lower product of a reaction, at -2.74 eV in r²SCAN+rVV10; in r²SCAN+rVV10 its class is unchecked against measurements; in RPA+rSE its class is unchecked against measurements", "RPA+rSE": -0.37, "RPA": -0.26, "r²SCAN+rVV10": -0.38, "rev-vdW-DF2": -0.31, "RPBE-D3": -0.22, "HSE06-D3": -0.39, "ωB97M-V": -0.37}, {"member": "fluorinated monoclinic ZrO₂(-111), with 18.0 F per nm²", "note": "0.8 per nm²; Cl bonded to the surface's Zr at 3.04 Å, hydrogen-bonded, with 1 Zr–F bond of the slab opened; counted from a metastable form of the clean slab; in r²SCAN+rVV10 its class is unchecked against measurements; in RPA+rSE its class is unchecked against measurements", "RPA+rSE": -0.36, "RPA": -0.3, "r²SCAN+rVV10": -0.39, "rev-vdW-DF2": -0.31, "RPBE-D3": -0.18, "HSE06-D3": -0.45, "ωB97M-V": -0.38}, {"member": "fluorinated bixbyite In₂O₃(111), with 3.4 bridging F per nm²", "note": "0.6 per nm²; Cl partly bonded to the surface's In at 3.08 Å; the search also met a lower product of a reaction, at -1.78 eV in r²SCAN+rVV10; in r²SCAN+rVV10 its class is unchecked against measurements; in RPA+rSE its class is unchecked against measurements", "RPA+rSE": -0.21, "RPA": -0.12, "r²SCAN+rVV10": -0.25, "rev-vdW-DF2": -0.17, "RPBE-D3": -0.1, "HSE06-D3": -0.22, "ωB97M-V": -0.23}, {"member": "fluorinated rutile SnO₂(110), with 4.7 terminal F and 4.7 bridging F per nm²", "note": "0.8 per nm²; hydrogen-bonded; in r²SCAN+rVV10 its class is unchecked against measurements; in RPA+rSE its class is unchecked against measurements; a value beyond DFT has a doubt", "RPA+rSE": -0.35, "RPA": -0.15, "r²SCAN+rVV10": -0.34, "rev-vdW-DF2": -0.28, "RPBE-D3": -0.26, "HSE06-D3": -0.33, "ωB97M-V": -0.31}, {"member": "fluorinated monoclinic HfO₂(-111), with 18.3 F per nm²", "note": "0.8 per nm²; Cl bonded to the surface's Hf at 3.02 Å, hydrogen-bonded, with 1 Hf–F bond of the slab opened; counted from a metastable form of the clean slab; in r²SCAN+rVV10 its class is unchecked against measurements; in RPA+rSE its class is unchecked against measurements", "RPA+rSE": -0.36, "RPA": -0.29, "r²SCAN+rVV10": -0.4, "rev-vdW-DF2": -0.28, "RPBE-D3": -0.14, "HSE06-D3": -0.42, "ωB97M-V": -0.36}], "agreement": {"margin": 0.05, "all methods": {"on_each_member's_sign": {"agree": 10, "disagree": 0}, "on_each_pair's_order": {"agree": 14, "disagree": 7, "too_close_to_tell": 24}}, "RPA against RPA+rSE": {"on_each_member's_sign": {"agree": 10, "disagree": 0}, "on_each_pair's_order": {"agree": 26, "disagree": 0, "too_close_to_tell": 19}, "mean_difference": 0.094, "mean_absolute_difference_as_percent_of_the_mean_size": 27.9, "mean_absolute_difference_in_changes_between_members_as_percent_of_their_mean_size": 31.6}, "r²SCAN+rVV10 against RPA+rSE": {"on_each_member's_sign": {"agree": 10, "disagree": 0}, "on_each_pair's_order": {"agree": 32, "disagree": 0, "too_close_to_tell": 13}, "mean_difference": -0.049, "mean_absolute_difference_as_percent_of_the_mean_size": 15.7, "mean_absolute_difference_in_changes_between_members_as_percent_of_their_mean_size": 38.8}, "rev-vdW-DF2 against RPA+rSE": {"on_each_member's_sign": {"agree": 10, "disagree": 0}, "on_each_pair's_order": {"agree": 30, "disagree": 0, "too_close_to_tell": 15}, "mean_difference": 0.035, "mean_absolute_difference_as_percent_of_the_mean_size": 15.7, "mean_absolute_difference_in_changes_between_members_as_percent_of_their_mean_size": 29.1}, "RPBE-D3 against RPA+rSE": {"on_each_member's_sign": {"agree": 10, "disagree": 0}, "on_each_pair's_order": {"agree": 17, "disagree": 2, "too_close_to_tell": 26}, "mean_difference": 0.1, "mean_absolute_difference_as_percent_of_the_mean_size": 32.0, "mean_absolute_difference_in_changes_between_members_as_percent_of_their_mean_size": 51.7}, "HSE06-D3 against RPA+rSE": {"on_each_member's_sign": {"agree": 10, "disagree": 0}, "on_each_pair's_order": {"agree": 30, "disagree": 0, "too_close_to_tell": 15}, "mean_difference": -0.039, "mean_absolute_difference_as_percent_of_the_mean_size": 14.5, "mean_absolute_difference_in_changes_between_members_as_percent_of_their_mean_size": 34.5}, "ωB97M-V against RPA+rSE": {"on_each_member's_sign": {"agree": 10, "disagree": 0}, "on_each_pair's_order": {"agree": 31, "disagree": 0, "too_close_to_tell": 14}, "mean_difference": -0.01, "mean_absolute_difference_as_percent_of_the_mean_size": 6.5, "mean_absolute_difference_in_changes_between_members_as_percent_of_their_mean_size": 18.3}}}]}